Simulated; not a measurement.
{"property": "wetting of a surface by a metal: the energies of its first pseudomorphic layers", "metal": "Ag", "substrate": "Nb(100)", "series": ["Whole layers on Nb(100), by the metal", "Whole layers of Ag, by the substrate"], "slab": "The slab was cut from the bulk crystal, and its lowest 2 atoms are held. Its cell has 10 atoms.", "method": "Plane-wave PAW DFT, with a dipole correction, a 15×15 k-mesh and 0.15 eV of Gaussian smearing, from which the energies are extrapolated to none. r²SCAN+rVV10 (cutoff 450 eV) chose the structures. PBEsol (420 eV), rev-vdW-DF2 (420 eV) and RPBE (420 eV) relaxed those again wherever they give a value, with no wider search. Each of these has its own lattice constant. In the DFT code each final energy had a search for lower electronic states with collinear spins, which doesn't try every magnetic order. There is no spin–orbit, zero-point or thermal term, and no vibrations were calculated. The free atom is in each method's lowest state, which needn't be the real atom's.", "search": "Each layer has one atom in the face's smallest cell. It was relaxed from each deep hollow of the best stack so far. Each method then relaxed the best again from a shifted start with no symmetry, while the other places may be saddles. The buried layer began as the first, with its atom and the substrate's top one swapped. The face's smallest cell allows nothing with a longer period, such as a slightly denser or looser layer, a dislocation, a ripple, or an alloy or antiferromagnetic order within a layer, any of which could lie lower. The clean face is unreconstructed too, which favours wetting where the real one reconstructs.", "definitions": "A layer's energy is the best stack's with it less the best without it, for each atom, over the unstrained bulk metal. If the first is negative, a whole layer is lower than large islands on this bare surface, so the metal wets it in equilibrium. If it's positive, this pseudomorphic layer alone doesn't wet.", "known_errors": "This method missed our own mark against measurements. In r²SCAN+rVV10 the first layer's sign gave the observed growth in 29 of 35 pairs, and wrongly said 'wets' in 1 and 'does not wet' in 5, while guessing that metals alone are wetted gets 29. Most of the latter misses are cobalt's. Real growth needn't be in equilibrium, and no nitride or carbide was among those pairs. On twelve of their own faces, metals' layers, which should be zero, were within 0.04 eV of it (about 1% of their cohesive energies). The smallest cell can hold a layer that isn't stable. Growing a stack layer by layer can miss a lower one. ", "layers'_energies_over_the_bulk_metal_eV": {"layer 1": {"r²SCAN+rVV10": -0.36, "PBEsol": -0.44, "rev-vdW-DF2": -0.48, "RPBE": -0.51}, "layer 2": {"r²SCAN+rVV10": -0.15, "PBEsol": -0.14, "rev-vdW-DF2": -0.12, "RPBE": -0.11}, "layer 3": {"r²SCAN+rVV10": 0.07, "PBEsol": 0.07, "rev-vdW-DF2": 0.05, "RPBE": 0.05}}, "agreement_on_the_sign": {"layer 1": "all 4 methods agree", "layer 2": "all 4 methods agree", "layer 3": "all 4 methods agree"}, "first_layer's_change_of_the_surface_energy_J_per_m2": {"r²SCAN+rVV10": -0.53, "PBEsol": -0.66, "rev-vdW-DF2": -0.71, "RPBE": -0.74}, "first_layer's_binding_against_free_atoms_eV": {"r²SCAN+rVV10": 3.53, "PBEsol": 3.53, "rev-vdW-DF2": 3.24, "RPBE": 2.53}, "first_layer_buried_under_the_substrate's_top_layer_over_lying_on_it_eV": {"r²SCAN+rVV10": 1.82, "PBEsol": 1.87, "rev-vdW-DF2": 1.92, "RPBE": 2.02}, "free_atom's_unpaired_electrons": {"r²SCAN+rVV10": 1.0, "PBEsol": 1.0, "rev-vdW-DF2": 1.0, "RPBE": 1.0}, "bulk_metal_cohesive_energy_eV": {"r²SCAN+rVV10": 3.17, "PBEsol": 3.09, "rev-vdW-DF2": 2.77, "RPBE": 2.02}, "in_r²SCAN+rVV10": {"surface_cell_ang": [[3.294, 0.0], [0.0, 3.294]], "bulk_metal": "fcc, with a = 4.077 Å", "principal_strains_of_the_layers_percent": {"against its own fcc (100)": [14.3, 14.3], "against bcc (100) at the same volume per atom": [1.8, 1.8]}, "clean_slab": {"work_function_eV": 3.65}, "with 1 layer": {"neighbours_beneath_from_the_first_layer_up": ["4 Nb at 2.91 Å and 1 Nb at 3.25 Å, and straight above Nb at a depth of 3.25 Å"], "bader_charges_from_the_first_layer_up_e": [-0.47], "Hirshfeld_moments_from_the_first_layer_up_muB": [0.0], "top_layer's_d_band_centre_within_-10_to_8_eV_of_the_Fermi_level_eV": -4.57, "work_function_eV": 4.35, "atoms_ang": ["Nb 0.000 0.000 2.000", "Nb 1.647 1.647 3.647", "Nb -0.001 -0.001 5.249", "Nb 1.644 1.644 6.946", "Nb -0.007 -0.007 8.584", "Nb 1.637 1.637 10.235", "Nb -0.014 -0.014 11.861", "Nb 1.630 1.630 13.560", "Nb -0.018 -0.018 15.188", "Nb 1.627 1.627 16.691", "Ag 3.274 3.274 18.442"]}, "with 2 layers": {"neighbours_beneath_from_the_first_layer_up": ["4 Nb at 2.89 Å and 1 Nb at 3.23 Å, and straight above Nb at a depth of 3.23 Å", "4 Ag at 2.77 Å and 1 Nb at 3.22 Å, and straight above Nb at a depth of 3.22 Å"], "bader_charges_from_the_first_layer_up_e": [-0.44, -0.07], "Hirshfeld_moments_from_the_first_layer_up_muB": [0.0, 0.0], "top_layer's_d_band_centre_within_-10_to_8_eV_of_the_Fermi_level_eV": -4.36, "work_function_eV": 3.82, "atoms_ang": ["Nb 0.000 0.000 2.000", "Nb 1.647 1.647 3.647", "Nb -0.002 -0.002 5.249", "Nb 1.640 1.640 6.943", "Nb -0.012 -0.012 8.581", "Nb 1.630 1.630 10.231", "Nb -0.021 -0.021 11.856", "Nb 1.624 1.624 13.561", "Nb -0.024 -0.024 15.179", "Nb 1.622 1.622 16.699", "Ag 3.269 3.269 18.412", "Ag 4.916 4.916 19.916"]}, "with 3 layers": {"neighbours_beneath_from_the_first_layer_up": ["4 Nb at 2.89 Å and 1 Nb at 3.23 Å, and straight above Nb at a depth of 3.23 Å", "4 Ag at 2.82 Å, and straight above Nb at a depth of 3.30 Å", "4 Ag at 2.79 Å and 1 Ag at 3.12 Å, and straight above Ag at a depth of 3.12 Å"], "bader_charges_from_the_first_layer_up_e": [-0.44, -0.05, -0.01], "Hirshfeld_moments_from_the_first_layer_up_muB": [0.0, 0.0, 0.0], "top_layer's_d_band_centre_within_-10_to_8_eV_of_the_Fermi_level_eV": -4.15, "work_function_eV": 4.25, "atoms_ang": ["Nb 0.000 0.000 2.000", "Nb 1.647 1.647 3.647", "Nb -0.001 -0.001 5.250", "Nb 1.641 1.641 6.945", "Nb -0.014 -0.014 8.586", "Nb 1.627 1.627 10.236", "Nb -0.024 -0.024 11.862", "Nb 1.621 1.621 13.561", "Nb -0.027 -0.027 15.182", "Nb 1.619 1.619 16.703", "Ag 3.265 3.265 18.415", "Ag 4.912 4.912 19.998", "Ag 6.559 6.559 21.537"]}, "with the buried layer": {"top_atoms_ang": ["Nb 1.649 1.649 13.514", "Nb 0.003 0.003 15.070", "Ag 1.650 1.650 16.724", "Nb 3.296 3.296 18.330"]}}, "run_times": ["r²SCAN+rVV10 relaxation of a bulk metal in the DFT code, 2 runs (1 atoms): 8 to 10 s each on 8 vCPUs (AMD EPYC).", "r²SCAN+rVV10 relaxation of a clean slab (10 atoms): 132 s on 16 vCPUs (AMD EPYC).", "r²SCAN+rVV10 relaxation of whole layers, with the search for lower states, in the DFT code, 4 runs (11 to 13 atoms): 210 to 802 s each on 8 vCPUs (AMD EPYC).", "r²SCAN+rVV10 relaxation of whole layers from a shifted start, with no symmetry, in the DFT code, 8 runs (11 to 13 atoms): 92 to 450 s each on 8 vCPUs (AMD EPYC).", "PBEsol relaxation of a bulk metal in the DFT code, 2 runs (1 atoms): 8 s each on 8 vCPUs (AMD EPYC).", "PBEsol relaxation of a clean slab (10 atoms): 10 s on 16 vCPUs (AMD EPYC).", "PBEsol relaxation of whole layers, with the search for lower states, in the DFT code, 4 runs (11 to 13 atoms): 114 to 275 s each on 8 vCPUs (AMD EPYC).", "PBEsol relaxation of whole layers from a shifted start, with no symmetry, in the DFT code, 4 runs (11 to 13 atoms): 70 to 495 s each on 8 vCPUs (AMD EPYC).", "rev-vdW-DF2 relaxation of a bulk metal in the DFT code, 2 runs (1 atoms): 6 to 9 s each on 8 vCPUs (AMD EPYC).", "rev-vdW-DF2 relaxation of a clean slab (10 atoms): 12 s on 16 vCPUs (AMD EPYC).", "rev-vdW-DF2 relaxation of whole layers, with the search for lower states, in the DFT code, 4 runs (11 to 13 atoms): 143 to 287 s each on 8 vCPUs (AMD EPYC).", "rev-vdW-DF2 relaxation of whole layers from a shifted start, with no symmetry, in the DFT code, 4 runs (11 to 13 atoms): 72 to 243 s each on 8 vCPUs (AMD EPYC).", "RPBE relaxation of a bulk metal in the DFT code, 2 runs (1 atoms): 8 s each on 8 vCPUs (AMD EPYC).", "RPBE relaxation of a clean slab (10 atoms): 11 s on 16 vCPUs (AMD EPYC).", "RPBE relaxation of whole layers, with the search for lower states, in the DFT code, 4 runs (11 to 13 atoms): 137 to 186 s each on 8 vCPUs (AMD EPYC).", "RPBE relaxation of whole layers from a shifted start, with no symmetry, in the DFT code, 4 runs (11 to 13 atoms): 86 to 159 s each on 8 vCPUs (AMD EPYC).", "r²SCAN+rVV10 single point of a clean slab, with the search for lower states, in the DFT code (10 atoms): 108 s on 16 vCPUs (AMD EPYC).", "r²SCAN+rVV10 states of a free atom in the DFT code (1 atoms): 28 s on 8 vCPUs (AMD EPYC).", "PBEsol single point of a clean slab, with the search for lower states, in the DFT code (10 atoms): 41 s on 16 vCPUs (AMD EPYC).", "PBEsol states of a free atom in the DFT code (1 atoms): 9 s on 8 vCPUs (AMD EPYC).", "rev-vdW-DF2 single point of a clean slab, with the search for lower states, in the DFT code (10 atoms): 47 s on 16 vCPUs (AMD EPYC).", "rev-vdW-DF2 states of a free atom in the DFT code (1 atoms): 23 s on 8 vCPUs (AMD EPYC).", "RPBE single point of a clean slab, with the search for lower states, in the DFT code (10 atoms): 49 s on 16 vCPUs (AMD EPYC).", "RPBE states of a free atom in the DFT code (1 atoms): 10 s on 8 vCPUs (AMD EPYC)."]}